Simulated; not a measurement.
{"title": "Ligand's removal by a reducing agent's fragment, on bare Ru(0001): first AlMe₂Cl monomer dissociates at its bond to Cl; and in this step the two parts join again and leave", "sort": "ligand's removal by a reducing agent's fragment", "series": [{"series": "on several surfaces: first AlMe₂Cl monomer dissociates at its bond to Cl; and in this step the two parts join again and leave", "what_changes": "the surface", "here": "bare Ru(0001)"}], "method": "The structures were to be converged with r²SCAN+rVV10 on a slab, in the DFT code, after any search for them with a learned potential.", "no_result": "No path was searched, since bare Ru(0001), carrying the product of AlMe₂Cl → AlMe₂* + Cl* had no such ligand or site within reach. On the prepared surface one Me had left the Al atom, which the equations don't show.", "run_times": ["search for the lowest product with the learned potential PET-MAD and D3(BJ) (74 atoms): 372 s on 16 vCPUs (AMD EPYC).", "first guesses at the step's saddles with the learned potential PET-MAD and D3(BJ) (74 atoms): 365 s on 16 vCPUs (AMD EPYC).", "relaxations with a learned potential, and not DFT (74 atoms): 28 s on one shared H100.", "checks of the proposed structures with the learned potential PET-MAD and D3(BJ) (74 atoms): 25 s on 8 vCPUs (AMD EPYC).", "r²SCAN+rVV10 relaxation, with the learned potential PET-MAD choosing the steps, 5 runs (64 to 74 atoms): 63 to 1,285 s each on 16 vCPUs (AMD EPYC, Intel Xeon).", "r²SCAN+rVV10 single point, with a search for lower electronic states, 5 runs (64 to 74 atoms): 371 to 842 s each on 16 vCPUs (AMD EPYC).", "r²SCAN+rVV10 relaxation of a molecule in the DFT code, with the learned potential PET-MAD choosing the steps (10 atoms): 19 s on 8 vCPUs (AMD EPYC).", "r²SCAN+rVV10 single point of a molecule in the DFT code, with a search for lower electronic states (10 atoms): 23 s on 8 vCPUs (AMD EPYC)."]}